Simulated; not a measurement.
{"material": "Immm Nb₃B₄(101) on R-3 MgTiO₃(10-14)", "family": "metals on semiconductors and insulators", "design": {"substrate": "MgTiO3", "film": "Nb3B4", "fit": 1}, "method": "One abrupt interface between two stoichiometric slabs in vacuum, at 0 K, with the film strained to the substrate. Indices are on the axes of each space group's standard setting. Each crystal was relaxed beforehand in r²SCAN+rVV10 in VASP. The learned potential PET-MAD ranked its faces and endings, and with D3 chose the arrangement, and but for magnetic metals and some other magnets set the film's thinning and inner displacements and each slab's far face, which DFT holds as they are. r²SCAN+rVV10 in our DFT code (PAW, 480 eV, dipole correction) relaxed up to 6 Å on each side of the interface, and the same atoms of each slab alone, for up to three pairs of endings. The values are those of the pair with the highest work of separation less the cost of its two cuts, which is the potential's less what the bare slabs gain in DFT. Band edges are those of the unstrained bulk crystals in HSE06, plus any spin–orbit shift from r²SCAN in VASP, lined up by the atoms' potentials in each slab's middle, and followed to the interface along any field there.", "check_against_measurements": {"summary": "The barriers were compared with published measurements on 249 pairs, whatever face was measured and with a pair's two barriers related by its measured gap, and were 0.45 eV off for electrons and 0.53 for holes (root mean square), with the largest misses on wide gaps. Their differences between two substrates under one metal beat predicting none, though for electrons only narrowly without the gaps of over 5 eV, but those between two metals on one substrate didn't: they were 0.44 eV off against 0.38, though 70% of those measured at 0.2 eV or more had the right sign. The works were compared with those of 62 pairs, mostly from liquid drops on ceramics or glass and then raised by 28% (the median by which the solid metals' calculated surface energies exceed their liquids' measured surface tensions), and were 0.76 J/m² too high on average, most of all on nitrides, SiC and diamond, and their differences were worse than predicting none (1.04 against 0.54 J/m²). The dipole is unchecked. Where two metals' barriers were calculated to differ by 0.65 eV or more, the measured difference was typically a third of that, so a ranking of metals is the calculation's, and may not hold in real contacts. The 25 electron barriers that were calculated at 0.6 eV or less, with 1.5 eV or more for holes, were 0.5 eV too low on average. About a fifth of the library was added after this comparison: most of its magnets, ordered alloys and semimetals, every crystal of over 24 atoms, and those with Pr, Nd or a noble gas. Eleven electron barriers with those metals, seven of them Cr's, were then 0.77 eV off, or 0.43 without Cr on BN, which was 2.2 eV too low. Three more were stopped unfinished.", "properties": {"electron barrier": {"bar": "missed, with an error in a change of substrate of 0.63 eV, against a bar of 0.40 and 1.31 for predicting no change", "least_change_taken_as_resolved": "0.65 eV"}, "hole barrier": {"bar": "missed, with an error in a change of substrate of 0.80 eV, against a bar of 0.40 and 1.71 for predicting no change", "least_change_taken_as_resolved": "0.8 eV"}}, "failed": {"a barrier's change between two metals on one substrate": "an error of 0.44 eV, against a bar of 0.40 and 0.38 for predicting no change", "work of separation": "an error in a change of 1.04 J/m², against a bar of 0.45 and 0.54 for predicting no change"}}, "known_limit": "Against measurements of liquid metals on crystals with a gap, this method's works of separation did worse than predicting no change. They are those of ideal, clean faces, and can be many times the measured ones, above all on diamond, SiC and nitrides. Our DFT code often warns that a k-mesh, which is shifted off Γ, lacks the crystal's symmetry. For 107 bulk crystals with that warning, the HSE06 gaps were within 0.1 eV of VASP's. Its effect on the slabs is untested.", "warnings": ["Nothing tests how far the two crystals would react in time, or whether this interface could be grown. Other faces, endings or oxygen contents can give very different values."], "caution": "Some of these results are doubtful; see the notes after them.", "substrate": {"formula": "MgTiO3", "space_group": "R-3", "lattice_lengths_A": [5.045, 5.045, 13.805], "face": "(10-14)", "cells_in_the_ending": 1, "outer_planes_before_relaxing": "O, O₂ at 0.7 Å, MgTi at 1.1 Å, MgTi at 1.5 Å (the cut goes through a plane of O₂, and leaves it partly filled, with O)", "on_the_relaxed_bare_face": "each element's outermost atom lies at a depth of 0.0 Å for O, 1.0 Å for Ti and 1.1 Å for Mg", "hse06_gap_eV": 5.27, "r2scan_rvv10_gap_without_spin_orbit_coupling_eV": 4.02, "spin_orbit_coupling_included": false, "bare_ionisation_energy_eV": 8.41, "bare_electron_affinity_eV": 3.14}, "film": {"formula": "Nb3B4", "space_group": "Immm", "lattice_lengths_A": [3.141, 3.298, 14.069], "face": "(101)", "cells_in_the_ending": 1, "outer_planes_before_relaxing": "Nb, B at 0.4 Å, B at 0.8 Å, Nb at 1.1 Å", "on_the_relaxed_bare_face": "each element's outermost atom lies at a depth of 0.0 Å for Nb and 0.4 Å for B", "note": "The lattice lengths are the unstrained crystal's, and the bare levels the strained film's.", "bare_work_function_eV": 4.05}, "fit": "3 cells of Nb₃B₄(101) on 2 of MgTiO₃(10-14), with [13-1] along [3-2-1-1], in 74.9 Å² and 224 atoms; the film is strained by +3.0% and +2.0% in the plane and −1.0% along its normal", "values": {"electron_barrier_eV": 0.67, "hole_barrier_eV": 4.6, "work_of_separation_J_per_m2": 1.73, "shortest_distance_across_A": 2.06, "interface_dipole_eV": 0.24}, "standard_errors": {}, "definitions": {"electron_barrier_eV": "The substrate's conduction edge less the Fermi level.", "hole_barrier_eV": "The Fermi level less the substrate's valence edge.", "work_of_separation_J_per_m2": "The energy to part the interface into two relaxed slabs, with the film still strained.", "shortest_distance_across_A": "The shortest distance between an atom of the substrate and one of the film.", "interface_dipole_eV": "How far joining raises the film's levels against the substrate's, from where a common vacuum level puts them."}, "search": ["the learned potential PET-MAD, with D3's dispersion, relaxed 48 placings of 3 pairs of endings, and has a work of separation of 2.06 J/m² for this one", "MgTiO₃ ends, before relaxing and in one cell of its face, in O, O₂ at 0.7 Å, MgTi at 1.1 Å, MgTi at 1.5 Å (the cut goes through a plane of O₂, and leaves it partly filled, with O)", "Nb₃B₄ ends, before relaxing and in one cell of its face, in Nb, B at 0.4 Å, B at 0.8 Å, Nb at 1.1 Å"], "other_endings": ["in the same DFT with Nb₃B₄ ending in B, Nb at 0.4 Å, B at 0.9 Å, Nb at 1.3 Å, which ranks 0.19 J/m² behind: electron barrier 1.01 eV, hole barrier 4.25 eV, dipole +0.23 eV and work of separation 1.57 J/m², with a bare work function of 4.38 eV for Nb₃B₄ and Nb–O nearest across (its joined cell's furthest atom, of O, moved 0.30 Å)", "in the same DFT with Nb₃B₄ ending in B, Nb at 0.4 Å, B at 0.8 Å, Nb at 1.4 Å, which ranks 0.25 J/m² behind: electron barrier 0.94 eV, hole barrier 4.33 eV, dipole +0.67 eV and work of separation 1.48 J/m², with a bare work function of 4.74 eV for Nb₃B₄ and B–O nearest across (its joined cell's furthest atom, of O, moved 0.37 Å)"], "bonding": "shortest distance across 2.06 Å (Nb–O, the film's atom first); contacts within 1.17 times their covalent radii and 0.7 Å of both atoms' shortest: Nb–O 10.7 per nm² at 2.06–2.49 Å, B–Mg 1.3 per nm² at 2.56 Å, Nb–Mg 1.3 per nm² at 2.75 Å, Nb–Ti 2.7 per nm² at 2.76–3.50 Å", "structure": {"cell_A": [[5.045, 7.423, 0.0], [-5.045, 7.423, 0.0], [0.0, 0.0, 44.8]], "symbols": "O O O Mg Ti Ti Mg O O O O O O Mg Ti Ti Mg O O O O O O Mg Ti Ti Mg O O O O O O Mg Ti Ti Mg O O O O O O Mg Ti Ti Mg O O O O O O Mg Ti Ti Mg O O O O O O Mg Ti Ti Mg O O O O O O Mg Ti Ti Mg O O O O O O Mg Ti Ti Mg O O O O O O Mg Ti Ti Mg O O O O O O Mg Ti Ti Mg O O O O O O Mg Ti Ti Mg O O O O O O Mg Ti Ti Mg O O O O O O Mg Ti Ti Mg O O O B Nb B Nb B B Nb B Nb B Nb B B Nb B Nb B Nb B B Nb B Nb B Nb B B Nb B Nb B Nb B B Nb B Nb B Nb B B Nb B Nb B Nb B B Nb B Nb B Nb B B Nb B Nb B Nb B B Nb B Nb B Nb B B Nb B Nb B Nb B B Nb B Nb B Nb B B Nb", "substrate_atoms": 140, "positions_from_the_learned_potential_A": [[-3.53, 7.56, 6.88], [0.62, 4.9, 7.55], [-0.81, 8.6, 7.53], [0.09, 2.91, 8.0], [0.16, 14.09, 7.86], [-2.44, 8.15, 8.18], [2.42, 4.56, 8.44], [3.39, 6.3, 8.49], [-3.11, 9.95, 8.55], [1.0, 7.2, 9.38], [-0.99, 11.06, 9.52], [-1.81, 8.38, 10.25], [1.68, 4.57, 10.32], [2.54, 6.42, 10.57], [-2.5, 10.05, 10.56], [0.0, 4.19, 11.02], [0.01, 7.88, 11.01], [0.85, 2.29, 11.28], [-0.7, 13.31, 11.34], [-1.53, 10.65, 12.05], [1.54, 7.03, 12.23], [0.7, 4.38, 12.97], [-0.84, 7.97, 12.98], [0.0, 2.38, 13.28], [-0.0, 13.5, 13.29], [-2.52, 7.6, 13.71], [2.52, 3.89, 13.72], [3.36, 5.71, 14.03], [-3.22, 9.31, 14.04], [0.98, 6.66, 14.77], [-0.98, 10.45, 14.94], [-1.83, 7.81, 15.68], [1.68, 3.98, 15.69], [2.52, 5.8, 15.99], [-2.52, 9.51, 16.0], [0.0, 3.61, 16.42], [-0.0, 14.74, 16.43], [0.84, 1.72, 16.73], [-0.7, 12.74, 16.75], [-1.54, 10.09, 17.48], [1.54, 6.46, 17.65], [0.7, 3.81, 18.39], [4.2, 7.4, 18.4], [0.0, 1.81, 18.7], [-0.0, 12.94, 18.71], [2.52, 7.04, 19.13], [-2.52, 10.74, 19.14], [3.36, 5.15, 19.44], [-3.22, 8.74, 19.45], [0.99, 6.09, 20.21], [-1.01, 9.87, 20.35], [3.22, 7.24, 21.11], [1.68, 3.42, 21.18], [2.49, 5.25, 21.43], [-2.53, 8.93, 21.41], [-0.05, 3.04, 21.79], [0.02, 14.25, 21.83], [0.84, 1.24, 22.18], [-0.69, 12.18, 22.1], [-1.51, 9.49, 22.89], [1.46, 5.82, 23.17], [0.62, 3.27, 24.37], [4.22, 6.84, 23.87], [-0.05, 1.26, 24.22], [0.07, 12.42, 23.92], [2.52, 6.52, 24.59], [-2.55, 10.08, 24.46], [-1.64, 11.91, 24.71], [-3.26, 8.19, 24.67], [1.0, 5.77, 25.85], [1.51, 7.56, 6.88], [0.62, 12.32, 7.55], [4.23, 8.6, 7.53], [0.09, 10.33, 8.0], [0.16, 6.67, 7.86], [2.6, 8.15, 8.18], [-2.63, 4.56, 8.44], [-1.66, 6.3, 8.49], [1.93, 9.95, 8.55], [-4.04, 7.2, 9.38], [-0.99, 3.64, 9.52], [3.24, 8.38, 10.25], [1.68, 11.99, 10.32], [-2.5, 6.42, 10.57], [2.54, 10.05, 10.56], [0.0, 11.61, 11.02], [0.01, 0.45, 11.01], [0.85, 9.71, 11.28], [-0.7, 5.88, 11.34], [-1.53, 3.23, 12.05], [-3.51, 7.03, 12.23], [0.7, 11.8, 12.97], [4.2, 7.97, 12.98], [0.0, 9.8, 13.28], [-0.0, 6.08, 13.29], [2.52, 7.6, 13.71], [-2.52, 3.89, 13.72], [-1.68, 5.71, 14.03], [1.83, 9.31, 14.04], [-4.06, 6.66, 14.77], [-0.98, 3.03, 14.94], [3.22, 7.81, 15.68], [1.68, 11.4, 15.69], [-2.52, 5.8, 15.99], [2.52, 9.51, 16.0], [0.0, 11.03, 16.42], [-0.0, 7.31, 16.43], [0.84, 9.14, 16.73], [-0.7, 5.31, 16.75], [-1.54, 2.67, 17.48], [-3.51, 6.46, 17.65], [0.7, 11.23, 18.39], [-0.84, 7.4, 18.4], [0.0, 9.23, 18.7], [-0.0, 5.51, 18.71], [-2.52, 7.04, 19.13], [2.52, 10.74, 19.14], [-1.68, 5.15, 19.44], [1.83, 8.74, 19.45], [-4.06, 6.11, 20.2], [-0.98, 2.49, 20.34], [-1.83, 7.24, 21.13], [1.69, 10.82, 21.14], [-2.53, 5.25, 21.44], [2.49, 8.91, 21.38], [-0.02, 10.45, 21.79], [-0.01, 6.69, 21.85], [0.83, 8.54, 22.09], [-0.7, 4.72, 22.26], [3.58, 9.5, 22.86], [-3.54, 5.91, 23.08], [0.61, 10.61, 23.75], [-0.91, 6.89, 24.02], [0.04, 8.62, 24.05], [-0.11, 5.08, 24.27], [-2.62, 6.57, 24.78], [2.41, 10.06, 24.28], [-1.93, 4.46, 24.65], [1.89, 8.18, 24.6], [0.86, 12.8, 25.7], [-0.85, 2.32, 37.92], [-2.53, 3.98, 37.58], [-0.85, 5.73, 37.18], [-0.85, 8.49, 36.87], [-0.85, 2.76, 36.28], [-0.85, 4.54, 35.91], [-2.53, 6.27, 35.65], [-0.85, 1.4, 35.09], [2.51, 10.67, 34.64], [-0.85, 5.14, 34.22], [-0.85, 7.75, 33.71], [-0.85, 2.0, 33.33], [-0.85, 3.82, 32.93], [-2.53, 5.51, 32.57], [-2.53, 8.12, 32.03], [2.52, 9.98, 31.63], [-0.85, 4.4, 31.22], [-0.84, 7.02, 30.66], [-0.85, 1.28, 30.32], [-0.84, 3.1, 29.93], [-2.51, 4.83, 29.51], [-2.51, 7.36, 29.0], [2.5, 9.25, 28.6], [-0.83, 3.65, 28.21], [-0.79, 6.36, 27.55], [-2.48, 8.02, 27.35], [-0.92, 2.31, 26.95], [-2.47, 4.08, 26.61], [-2.53, 9.74, 37.92], [0.83, 3.98, 37.58], [2.51, 5.73, 37.18], [2.51, 8.49, 36.87], [-2.53, 10.18, 36.28], [2.51, 4.54, 35.91], [0.83, 6.27, 35.65], [-2.53, 8.82, 35.09], [0.83, 3.25, 34.64], [2.51, 5.14, 34.22], [2.51, 7.75, 33.71], [-2.53, 9.42, 33.33], [2.51, 3.82, 32.93], [0.83, 5.51, 32.57], [0.83, 8.12, 32.03], [0.84, 2.55, 31.62], [2.51, 4.4, 31.22], [2.51, 7.02, 30.66], [-2.53, 8.71, 30.31], [-2.53, 10.53, 29.92], [0.83, 4.8, 29.51], [0.83, 7.42, 29.02], [0.84, 1.77, 28.58], [2.51, 3.7, 28.19], [2.41, 6.31, 27.6], [0.82, 8.15, 27.42], [-2.48, 9.77, 26.98], [0.8, 3.8, 26.56], [0.84, 9.74, 37.92], [-0.85, 11.41, 37.58], [0.83, 13.16, 37.18], [-4.21, 8.49, 36.87], [0.83, 10.18, 36.28], [0.83, 11.96, 35.91], [4.2, 6.27, 35.65], [0.83, 8.82, 35.09], [-0.85, 10.67, 34.64], [0.83, 12.56, 34.22], [-4.21, 7.75, 33.71], [0.83, 9.42, 33.33], [0.83, 11.24, 32.93], [-0.85, 12.94, 32.57], [4.2, 8.12, 32.03], [-0.85, 9.98, 31.63], [0.83, 11.83, 31.22], [-4.21, 7.03, 30.66], [0.83, 8.72, 30.34], [0.84, 10.54, 29.94], [-0.85, 12.25, 29.51], [4.17, 7.37, 28.98], [-0.84, 9.26, 28.6], [0.84, 11.12, 28.25], [-4.23, 6.33, 27.61], [4.13, 8.01, 27.32], [0.85, 9.85, 27.0], [-0.85, 11.44, 26.57]], "relaxed_positions_A": [[-3.53, 7.56, 6.88], [0.62, 4.9, 7.55], [-0.81, 8.6, 7.53], [0.09, 2.91, 8.0], [0.16, 14.09, 7.86], [-2.44, 8.15, 8.18], [2.42, 4.56, 8.44], [3.39, 6.3, 8.49], [-3.11, 9.95, 8.55], [1.0, 7.2, 9.38], [-0.99, 11.06, 9.52], [-1.81, 8.38, 10.25], [1.68, 4.57, 10.32], [2.54, 6.42, 10.57], [-2.5, 10.05, 10.56], [0.0, 4.19, 11.02], [0.01, 7.88, 11.01], [0.85, 2.29, 11.28], [-0.7, 13.31, 11.34], [-1.53, 10.65, 12.05], [1.54, 7.03, 12.23], [0.7, 4.38, 12.97], [-0.84, 7.97, 12.98], [0.0, 2.38, 13.28], [0.0, 13.5, 13.29], [-2.52, 7.6, 13.71], [2.52, 3.89, 13.72], [3.36, 5.71, 14.03], [-3.22, 9.31, 14.04], [0.98, 6.66, 14.77], [-0.98, 10.45, 14.94], [-1.83, 7.81, 15.68], [1.68, 3.98, 15.69], [2.52, 5.8, 15.99], [-2.52, 9.51, 16.0], [0.0, 3.61, 16.42], [0.0, 14.74, 16.43], [0.84, 1.72, 16.73], [-0.7, 12.74, 16.75], [-1.54, 10.09, 17.48], [1.54, 6.46, 17.65], [0.7, 3.81, 18.39], [4.2, 7.4, 18.4], [0.0, 1.81, 18.7], [0.0, 12.94, 18.71], [2.52, 7.04, 19.13], [-2.52, 10.74, 19.14], [3.36, 5.15, 19.44], [-3.22, 8.74, 19.45], [0.99, 6.09, 20.18], [-1.01, 9.88, 20.35], [3.22, 7.24, 21.09], [1.67, 3.41, 21.16], [2.51, 5.23, 21.41], [-2.54, 8.93, 21.42], [-0.05, 3.06, 21.83], [0.02, 14.22, 21.86], [0.83, 1.22, 22.16], [-0.69, 12.17, 22.12], [-1.52, 9.47, 22.9], [1.46, 5.84, 23.05], [0.62, 3.27, 24.24], [4.26, 6.82, 23.84], [-0.05, 1.24, 24.2], [0.09, 12.41, 24.0], [2.49, 6.48, 24.45], [-2.57, 10.09, 24.48], [-1.61, 11.9, 24.75], [-3.27, 8.2, 24.68], [1.28, 5.68, 25.7], [1.51, 7.56, 6.88], [0.62, 12.32, 7.55], [4.23, 8.6, 7.53], [0.09, 10.33, 8.0], [0.16, 6.67, 7.86], [2.6, 8.15, 8.18], [-2.63, 4.56, 8.44], [-1.66, 6.3, 8.49], [1.93, 9.95, 8.55], [-4.04, 7.2, 9.38], [-0.99, 3.64, 9.52], [3.24, 8.38, 10.25], [1.68, 11.99, 10.32], [-2.5, 6.42, 10.57], [2.54, 10.05, 10.56], [0.0, 11.61, 11.02], [0.01, 0.45, 11.01], [0.85, 9.71, 11.28], [-0.7, 5.88, 11.34], [-1.53, 3.23, 12.05], [-3.51, 7.03, 12.23], [0.7, 11.8, 12.97], [4.2, 7.97, 12.98], [0.0, 9.8, 13.28], [0.0, 6.08, 13.29], [2.52, 7.6, 13.71], [-2.52, 3.89, 13.72], [-1.68, 5.71, 14.03], [1.83, 9.31, 14.04], [-4.06, 6.66, 14.77], [-0.98, 3.03, 14.94], [3.22, 7.81, 15.68], [1.68, 11.4, 15.69], [-2.52, 5.8, 15.99], [2.52, 9.51, 16.0], [0.0, 11.03, 16.42], [0.0, 7.31, 16.43], [0.84, 9.14, 16.73], [-0.7, 5.31, 16.75], [-1.54, 2.67, 17.48], [-3.51, 6.46, 17.65], [0.7, 11.23, 18.39], [-0.84, 7.4, 18.4], [0.0, 9.23, 18.7], [0.0, 5.51, 18.71], [-2.52, 7.04, 19.13], [2.52, 10.74, 19.14], [-1.68, 5.15, 19.44], [1.83, 8.74, 19.45], [-4.07, 6.1, 20.18], [-0.97, 2.49, 20.35], [-1.83, 7.23, 21.11], [1.68, 10.81, 21.11], [-2.54, 5.24, 21.44], [2.49, 8.92, 21.4], [-0.02, 10.46, 21.82], [-0.01, 6.67, 21.84], [0.82, 8.52, 22.08], [-0.74, 4.73, 22.23], [3.56, 9.49, 22.86], [-3.51, 5.92, 23.07], [0.64, 10.6, 23.73], [-0.89, 6.87, 24.13], [0.07, 8.6, 24.08], [-0.11, 5.06, 24.3], [-2.66, 6.56, 24.73], [2.41, 10.03, 24.35], [-1.95, 4.46, 24.68], [1.92, 8.16, 24.6], [0.88, 12.85, 25.74], [-0.85, 2.37, 37.99], [-2.54, 4.03, 37.66], [-0.85, 5.78, 37.25], [-0.85, 8.54, 36.94], [-0.85, 2.81, 36.36], [-0.85, 4.59, 35.98], [-2.53, 6.32, 35.72], [-0.85, 1.45, 35.16], [2.51, 10.72, 34.71], [-0.85, 5.19, 34.3], [-0.85, 7.79, 33.79], [-0.85, 2.05, 33.41], [-0.85, 3.87, 33.0], [-2.53, 5.56, 32.65], [-2.53, 8.17, 32.1], [2.51, 10.03, 31.69], [-0.85, 4.45, 31.29], [-0.84, 7.05, 30.75], [-0.85, 1.32, 30.39], [-0.85, 3.13, 30.0], [-2.52, 4.87, 29.58], [-2.53, 7.41, 29.07], [2.51, 9.27, 28.66], [-0.83, 3.69, 28.28], [-0.85, 6.39, 27.72], [-2.5, 8.08, 27.43], [-0.9, 2.35, 27.01], [-2.43, 4.11, 26.65], [-2.53, 9.79, 37.99], [0.83, 4.03, 37.66], [2.51, 5.78, 37.25], [2.51, 8.54, 36.94], [-2.53, 10.23, 36.36], [2.51, 4.59, 35.98], [0.83, 6.32, 35.72], [-2.53, 8.87, 35.16], [0.83, 3.3, 34.71], [2.51, 5.19, 34.3], [2.51, 7.79, 33.79], [-2.53, 9.47, 33.41], [2.51, 3.87, 33.0], [0.83, 5.56, 32.65], [0.83, 8.17, 32.1], [0.83, 2.6, 31.69], [2.51, 4.45, 31.28], [2.51, 7.05, 30.76], [-2.53, 8.75, 30.39], [-2.54, 10.57, 29.98], [0.83, 4.85, 29.58], [0.83, 7.47, 29.09], [0.83, 1.82, 28.65], [2.52, 3.74, 28.24], [2.42, 6.35, 27.69], [0.82, 8.14, 27.46], [-2.5, 9.8, 27.03], [0.8, 3.89, 26.64], [0.83, 9.79, 37.99], [-0.85, 11.46, 37.66], [0.83, 13.2, 37.25], [-4.21, 8.54, 36.94], [0.83, 10.23, 36.36], [0.83, 12.01, 35.98], [4.19, 6.32, 35.72], [0.83, 8.87, 35.16], [-0.85, 10.72, 34.71], [0.83, 12.61, 34.3], [-4.21, 7.79, 33.79], [0.83, 9.47, 33.41], [0.83, 11.29, 33.0], [-0.85, 12.99, 32.65], [4.19, 8.17, 32.1], [-0.85, 10.03, 31.69], [0.83, 11.89, 31.29], [-4.22, 7.04, 30.75], [0.84, 8.75, 30.41], [0.83, 10.58, 30.01], [-0.85, 12.29, 29.57], [4.17, 7.4, 29.05], [-0.85, 9.29, 28.66], [0.86, 11.14, 28.3], [-4.22, 6.39, 27.65], [4.15, 8.06, 27.38], [0.85, 9.86, 27.03], [-0.83, 11.43, 26.63]], "largest_force_eV_per_A": 0.064}, "notes_on_the_results": {"warnings": ["MgTiO₃'s bare levels, and so the dipole, are those of its partly filled plane, and may be far from a real surface's. So may the line-up, where the crystals hardly bond."]}, "run_times": ["structure search with the learned potential PET-MAD and D3 (224 atoms): 895 s on 16 vCPUs (AMD EPYC).", "r²SCAN+rVV10 potentials and edges of a bulk crystal in our DFT code (10 atoms): 5 s on 16 vCPUs (AMD EPYC).", "HSE06 band edges of a bulk crystal in our DFT code (10 atoms): 7 s on 16 vCPUs (AMD EPYC).", "r²SCAN+rVV10 relaxation of a slab in our DFT code, 7 runs (84 to 224 atoms): 69 to 778 s each on 16 vCPUs (AMD EPYC, Intel Xeon).", "r²SCAN+rVV10 single point of a slab in our DFT code, 7 runs (84 to 224 atoms): 46 to 526 s each on 16 vCPUs (AMD EPYC)."]}